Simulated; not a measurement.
{"material": "amorphous Al₆₅Si₃₀Ta₅ oxide", "family": "silicate, aluminate and oxynitride glasses", "design": {"Al": 65, "Mg": 0, "Sr": 0, "La": 0, "Y": 0, "Sc": 0, "Ta": 5, "Ti": 0, "nitrogen": 0}, "nominal_atomic_percent": {"Al": 24.07, "Si": 11.11, "Ta": 1.85, "O": 62.96}, "method": "One small cell of this glass, which a learned potential quenched from the melt. r²SCAN in the DFT code relaxed the atoms without spin, in a cell whose volume the potential had set, and HSE06 was run on the result. A gap lies between a cell's highest filled and lowest empty levels at Γ, so tail and defect states count. The formation energy is from the elements' crystals and O₂ and N₂ molecules, with no correction. The quench is many orders of magnitude faster than any real melt's, and the glass has no hydrogen or pores, so a deposited film may be denser or lighter. This composition may crystallise or unmix when it is really melted.", "check_against_measurements": "None of these values has been checked against measurements.", "atoms_in_the_cell": {"Al": 19, "O": 49, "Si": 9, "Ta": 1}, "shows_crystalline_order": false, "formation_energy_ev_per_atom": -3.033, "r2scan_gap_ev": 4.938, "hse06_gap_ev": 6.032, "relaxation": {"converged": true, "steps": 10, "energy_change_ev": -0.098, "largest_force_left_ev_per_angstrom": 0.051}, "structure_from_the_learned_potential": {"cubic_cell_side_angstrom": 9.98, "positions_angstrom": {"Al": [[6.284, 8.472, 6.909], [5.248, 1.062, 7.108], [3.822, 6.621, 7.855], [5.598, 2.695, 3.445], [2.681, 3.353, 8.157], [7.408, 3.313, 6.173], [4.955, 4.137, 6.708], [6.109, 7.795, 0.624], [0.848, 3.504, 0.199], [7.674, 2.828, 9.668], [0.041, 1.565, 2.712], [2.403, 5.797, 5.216], [6.895, 5.765, 8.393], [9.89, 2.663, 5.078], [7.248, 0.422, 1.928], [8.331, 0.995, 7.084], [5.8, 9.205, 3.718], [8.852, 7.424, 8.588], [8.293, 7.728, 5.318]], "O": [[6.8, 0.157, 7.335], [4.164, 8.812, 4.094], [6.634, 4.372, 9.673], [6.681, 8.475, 5.074], [8.318, 1.867, 5.562], [0.994, 4.022, 8.291], [2.077, 9.705, 0.122], [9.193, 3.051, 0.48], [2.103, 9.408, 5.697], [5.556, 7.008, 7.762], [7.423, 7.134, 9.579], [8.021, 7.833, 7.08], [1.533, 3.428, 4.972], [2.804, 7.439, 8.923], [6.571, 4.766, 6.949], [7.927, 2.47, 7.988], [5.353, 3.65, 1.956], [1.118, 5.828, 6.424], [5.446, 9.191, 9.772], [6.2, 0.967, 3.279], [6.689, 1.433, 0.505], [9.403, 3.145, 3.394], [3.836, 4.76, 8.002], [9.913, 0.284, 6.9], [0.268, 8.074, 9.219], [3.994, 2.342, 4.095], [7.259, 5.369, 2.034], [1.669, 7.376, 1.357], [4.589, 9.419, 6.598], [2.243, 2.401, 9.581], [3.163, 2.448, 6.725], [9.71, 8.556, 4.856], [2.231, 5.992, 3.531], [4.051, 1.09, 1.134], [9.219, 4.013, 6.145], [8.901, 0.491, 2.068], [9.812, 5.811, 2.582], [1.491, 1.752, 1.811], [8.914, 5.663, 8.149], [4.736, 1.561, 8.681], [8.217, 6.113, 4.734], [3.766, 4.567, 5.417], [0.54, 1.06, 4.403], [1.643, 4.741, 1.098], [6.89, 3.712, 4.295], [5.693, 2.557, 6.313], [6.529, 8.726, 2.127], [5.199, 6.284, 0.824], [3.389, 7.123, 6.085]], "Si": [[3.059, 3.031, 5.166], [1.405, 5.965, 2.139], [1.721, 8.117, 9.886], [2.476, 1.156, 0.704], [0.55, 9.773, 5.474], [5.96, 4.9, 1.167], [3.519, 8.703, 5.546], [5.199, 0.775, 0.012], [0.075, 4.92, 7.225]], "Ta": [[8.389, 4.858, 3.413]]}}, "structure_relaxed_by_dft": {"cubic_cell_side_angstrom": 9.98, "positions_angstrom": {"Al": [[6.32, 8.46, 6.893], [5.299, 1.039, 7.124], [3.829, 6.656, 7.87], [5.592, 2.684, 3.466], [2.62, 3.432, 8.156], [7.376, 3.303, 6.129], [4.88, 4.058, 6.725], [6.117, 7.776, 0.637], [0.871, 3.42, 0.371], [7.684, 2.825, 9.68], [0.017, 1.56, 2.687], [2.413, 5.85, 5.215], [6.896, 5.733, 8.378], [9.851, 2.626, 5.063], [7.278, 0.412, 1.945], [8.348, 1.002, 7.092], [5.808, 9.197, 3.709], [8.863, 7.399, 8.575], [8.321, 7.724, 5.298]], "O": [[6.836, 0.129, 7.37], [4.169, 8.808, 4.078], [6.638, 4.366, 9.694], [6.715, 8.492, 5.064], [8.285, 1.835, 5.555], [0.948, 4.026, 8.289], [2.029, 9.728, 0.179], [9.171, 3.08, 0.524], [2.132, 9.456, 5.681], [5.572, 7.012, 7.753], [7.427, 7.121, 9.568], [8.055, 7.838, 7.061], [1.502, 3.351, 4.999], [2.838, 7.494, 8.951], [6.51, 4.713, 6.966], [7.931, 2.449, 8.012], [5.363, 3.635, 1.966], [1.098, 5.813, 6.394], [5.416, 9.176, 9.817], [6.221, 0.964, 3.287], [6.694, 1.411, 0.529], [9.374, 3.121, 3.389], [3.808, 4.812, 8.006], [9.936, 0.315, 6.872], [0.279, 8.092, 9.163], [3.979, 2.326, 4.114], [7.263, 5.386, 2.041], [1.629, 7.384, 1.351], [4.621, 9.418, 6.588], [2.264, 2.415, 9.545], [3.233, 2.563, 6.746], [9.759, 8.521, 4.853], [2.245, 6.038, 3.529], [4.036, 1.11, 1.126], [9.188, 3.991, 6.125], [8.936, 0.445, 2.019], [9.837, 5.767, 2.616], [1.429, 1.898, 1.71], [8.879, 5.647, 8.111], [4.783, 1.552, 8.683], [8.187, 6.106, 4.742], [3.747, 4.588, 5.38], [0.516, 1.033, 4.363], [1.676, 4.749, 1.12], [6.881, 3.713, 4.283], [5.704, 2.51, 6.281], [6.565, 8.714, 2.134], [5.199, 6.272, 0.844], [3.377, 7.16, 6.102]], "Si": [[3.045, 3.057, 5.16], [1.415, 5.977, 2.145], [1.707, 8.137, 9.895], [2.477, 1.193, 0.68], [0.561, 9.771, 5.457], [5.963, 4.891, 1.184], [3.538, 8.729, 5.541], [5.205, 0.771, 0.027], [0.054, 4.896, 7.204]], "Ta": [[8.383, 4.865, 3.407]]}}, "run_times": ["a learned potential's quench at 7 K/ps in LAMMPS, 4 melts to a run, 4 runs (400 to 402 atoms): 3,079 to 4,834 s each on 4 vCPUs (AMD EPYC).", "a learned potential's quench of 6 small cells in LAMMPS (78 atoms): 288 s on 4 vCPUs (AMD EPYC).", "r²SCAN relaxation, 6 runs (78 to 84 atoms): 19 to 53 s each on 16 vCPUs (AMD EPYC, Intel Xeon).", "r²SCAN single point, 6 runs (78 to 84 atoms): 7 to 9 s each on 16 vCPUs (AMD EPYC).", "HSE06 single point, 6 runs (78 to 84 atoms): 14 to 40 s each on 16 vCPUs (AMD EPYC, Intel Xeon)."]}